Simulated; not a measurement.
{"material": "P2/c ScTaO₄(010) on P-1 Ca₂V₂O₇(100)", "family": "junctions of semiconductors and insulators", "design": {"substrate": "Ca2V2O7", "film": "ScTaO4", "fit": 1}, "method": "One abrupt interface between two stoichiometric slabs in vacuum, at 0 K, with the film strained to the substrate. Indices are on the axes of each space group's standard setting. Each crystal was relaxed beforehand in r²SCAN+rVV10 in VASP. The learned potential PET-MAD ranked its faces and endings, and with D3 chose the arrangement, and but for magnetic metals and some other magnets set the film's thinning and inner displacements and each slab's far face, which DFT holds as they are. r²SCAN+rVV10 in our DFT code (PAW, 480 eV, dipole correction) relaxed up to 6 Å on each side of the interface, and the same atoms of each slab alone, for up to three pairs of endings. The values are those of the pair with the highest work of separation less the cost of its two cuts, which is the potential's less what the bare slabs gain in DFT. Band edges are those of the unstrained bulk crystals in HSE06, plus any spin–orbit shift from r²SCAN in VASP, lined up by the atoms' potentials in each slab's middle, and followed to the interface along any field there.", "check_against_measurements": {"summary": "The valence offsets were compared with published measurements on 103 pairs, whatever face was measured, and the conduction offsets on 40, many of them derived from measured gaps. They were 0.91 and 0.93 eV off (root mean square). Half of the valence offsets were within 0.38 eV, but 19 missed by over 1 eV, and the worst by 3.9 eV. Sorted afterwards, those with a face that is said to be made neutral by a partly filled plane, or with a warning of a field, did no better than predicting no change, and those with a gap of over 6 eV were about 1.2 eV off. The work and the dipole are unchecked. About a fifth of the library was added after this comparison: most of its magnets, ordered alloys and semimetals, every crystal of over 24 atoms, and those with Pr, Nd or a noble gas.", "properties": {"valence offset": {"bar": "missed, with a mean error in a change of 0.92 eV, against a bar of 0.35 and 1.76 for predicting no change", "least_change_taken_as_resolved": "0.95 eV"}, "conduction offset": {"bar": "missed, with a mean error in a change of 0.70 eV, against a bar of 0.35 and 1.42 for predicting no change", "least_change_taken_as_resolved": "0.95 eV"}}}, "warnings": ["Nothing tests how far the two crystals would react in time, or whether this interface could be grown. Other faces, endings or oxygen contents can give very different values."], "substrate": {"formula": "Ca2V2O7", "space_group": "P-1", "lattice_lengths_A": [6.649, 6.915, 6.995], "face": "(100)", "cells_in_the_ending": 1, "outer_planes_before_relaxing": "O, O₂ at 0.7 Å, Ca₂VO at 1.2 Å, V at 1.6 Å", "on_the_relaxed_bare_face": "each element's outermost atom lies at a depth of 0.0 Å for O, 1.1 Å for Ca and 1.1 Å for V", "hse06_gap_eV": 4.51, "r2scan_rvv10_gap_without_spin_orbit_coupling_eV": 3.19, "spin_orbit_coupling_included": false, "bare_ionisation_energy_eV": 8.04, "bare_electron_affinity_eV": 3.53}, "film": {"formula": "ScTaO4", "space_group": "P2/c", "lattice_lengths_A": [4.803, 5.675, 5.108], "face": "(010)", "cells_in_the_ending": 1, "outer_planes_before_relaxing": "O₂, Sc at 0.4 Å, Ta at 1.2 Å, O₂ at 1.6 Å", "on_the_relaxed_bare_face": "each element's outermost atom lies at a depth of 0.0 Å for O, 0.5 Å for Sc and 1.1 Å for Ta", "note": "The lattice lengths are the unstrained crystal's, and the bare levels the strained film's.", "hse06_gap_eV": 5.79, "r2scan_rvv10_gap_without_spin_orbit_coupling_eV": 4.66, "spin_orbit_coupling_included": true, "bare_ionisation_energy_eV": 7.96, "bare_electron_affinity_eV": 2.17}, "fit": "2 cells of ScTaO₄(010) on 1 of Ca₂V₂O₇(100), with [101] along [010], in 48.3 Å² and 184 atoms; the film is strained by +0.0% and −1.6% in the plane and +1.0% along its normal", "values": {"valence_offset_eV": 0.29, "conduction_offset_eV": 1.58, "work_of_separation_J_per_m2": 1.14, "shortest_distance_across_A": 2.17, "interface_dipole_eV": 0.21, "alignment": "staggered (type II), with the lower conduction edge in Ca₂V₂O₇ and the higher valence edge in ScTaO₄"}, "standard_errors": {}, "definitions": {"valence_offset_eV": "The film's valence edge less the substrate's.", "conduction_offset_eV": "The film's conduction edge less the substrate's.", "work_of_separation_J_per_m2": "The energy to part the interface into two relaxed slabs, with the film still strained.", "shortest_distance_across_A": "The shortest distance between an atom of the substrate and one of the film.", "interface_dipole_eV": "How far joining raises the film's levels against the substrate's, from where a common vacuum level puts them."}, "search": ["the learned potential PET-MAD, with D3's dispersion, relaxed 32 placings, and has a work of separation of 1.19 J/m² for this one", "Ca₂V₂O₇ ends, before relaxing and in one cell of its face, in O, O₂ at 0.7 Å, Ca₂VO at 1.2 Å, V at 1.6 Å", "ScTaO₄ ends, before relaxing and in one cell of its face, in O₂, Sc at 0.4 Å, Ta at 1.2 Å, O₂ at 1.6 Å"], "other_endings": [], "bonding": "shortest distance across 2.17 Å (Sc–O, the film's atom first); contacts within 1.17 times their covalent radii and 0.7 Å of both atoms' shortest: Sc–O 6.2 per nm² at 2.17–2.46 Å, O–Ca 6.2 per nm² at 2.31–2.80 Å, Sc–V 2.1 per nm² at 2.96 Å", "structure": {"cell_A": [[6.915, 0.0, 0.0], [0.481, 6.979, 0.0], [0.0, 0.0, 60.48]], "symbols": "O O O V Ca Ca O V O O O O O O V O Ca Ca V O O O O O O V Ca Ca O V O O O O O O V O Ca Ca V O O O O O O V Ca Ca O V O O O O O O V O Ca Ca V O O O O O O V Ca Ca O V O O O O O O V O Ca Ca V O O O O O Sc Ta O O O O Ta Sc O O O O Sc Ta O O O O Ta Sc O O O O Sc Ta O O O O Ta Sc O O O O Sc Ta O O O O Ta Sc O O O O Sc Ta O O O O Ta Sc O O O O Sc Ta O O O O Ta Sc O O O O Sc Ta O O O O Ta Sc O O O O Sc Ta O O O O Ta Sc O O", "substrate_atoms": 88, "positions_from_the_learned_potential_A": [[3.12, 6.96, 7.27], [1.13, 4.56, 7.86], [6.56, 6.93, 8.09], [2.85, 1.15, 8.41], [6.19, 2.27, 8.43], [3.4, 4.82, 8.35], [3.9, 2.44, 7.96], [7.05, 5.51, 8.81], [5.67, 4.49, 9.18], [1.4, 1.73, 9.06], [3.52, 0.09, 9.75], [1.08, 5.94, 10.26], [3.14, 4.28, 10.54], [5.64, 1.74, 10.73], [4.38, 0.66, 11.16], [0.65, 3.53, 11.42], [0.96, 1.13, 11.37], [5.22, 4.01, 11.53], [1.84, 4.68, 11.53], [5.47, 6.33, 12.01], [3.27, 1.52, 12.08], [1.59, 6.16, 12.67], [2.76, 4.13, 13.1], [0.61, 1.79, 13.72], [5.83, 3.98, 13.82], [2.43, 5.57, 14.23], [5.95, 6.31, 14.28], [2.92, 2.14, 14.33], [3.63, 6.71, 14.39], [6.43, 2.65, 14.69], [5.12, 1.58, 15.07], [1.1, 5.86, 15.21], [3.22, 4.28, 15.56], [0.33, 3.13, 16.15], [2.45, 1.55, 16.5], [5.34, 5.83, 16.65], [4.03, 4.76, 17.02], [6.84, 0.69, 17.32], [0.62, 5.27, 17.38], [4.51, 1.1, 17.44], [1.12, 1.83, 17.49], [4.64, 3.43, 17.9], [2.94, 5.62, 17.99], [0.78, 3.28, 18.61], [1.96, 1.25, 19.04], [7.2, 5.89, 19.66], [5.02, 1.1, 19.76], [1.62, 2.7, 20.16], [5.15, 3.43, 20.22], [2.6, 6.24, 20.27], [2.82, 3.84, 20.33], [6.11, 6.75, 20.63], [4.8, 5.68, 21.01], [0.29, 2.98, 21.15], [2.41, 1.4, 21.5], [6.44, 0.25, 22.09], [2.13, 5.65, 22.44], [4.54, 2.95, 22.59], [3.23, 1.88, 22.96], [6.51, 4.8, 23.26], [6.73, 2.39, 23.32], [4.18, 5.2, 23.38], [0.79, 5.94, 23.43], [3.83, 0.55, 23.84], [2.13, 2.74, 23.93], [6.89, 0.4, 24.55], [1.63, 5.35, 24.98], [6.32, 2.92, 25.53], [4.66, 5.18, 25.63], [1.4, 6.85, 26.1], [4.54, 0.57, 26.07], [1.79, 3.4, 26.26], [2.13, 1.0, 26.22], [5.25, 3.83, 26.44], [4.0, 2.8, 26.95], [6.59, 0.26, 27.17], [2.19, 5.59, 27.42], [6.23, 4.37, 27.78], [1.42, 2.9, 28.61], [4.11, 0.01, 28.34], [3.24, 6.0, 28.76], [5.86, 2.06, 29.74], [6.73, 6.7, 29.47], [3.43, 2.17, 29.43], [6.81, 3.36, 29.14], [3.72, 4.6, 29.48], [1.93, 0.04, 29.89], [6.64, 4.51, 30.33], [5.81, 4.61, 53.21], [2.82, 4.94, 53.2], [4.07, 1.28, 52.64], [4.31, 4.77, 52.1], [0.69, 6.4, 51.57], [4.72, 6.63, 51.57], [2.9, 4.88, 50.41], [5.73, 4.66, 50.41], [6.17, 6.51, 49.95], [2.71, 6.51, 49.16], [4.74, 6.88, 48.78], [0.68, 6.15, 48.78], [5.74, 4.4, 47.48], [2.89, 5.14, 47.48], [4.08, 1.28, 47.14], [4.32, 4.77, 46.29], [0.64, 6.39, 45.88], [4.78, 6.65, 45.88], [2.93, 4.9, 44.68], [5.71, 4.64, 44.68], [6.17, 6.52, 44.26], [2.71, 6.52, 43.42], [4.75, 6.89, 43.07], [0.68, 6.15, 43.07], [5.74, 4.4, 41.75], [2.89, 5.14, 41.75], [4.08, 1.28, 41.41], [4.32, 4.77, 40.56], [0.64, 6.39, 40.14], [4.78, 6.65, 40.14], [2.93, 4.9, 38.95], [5.71, 4.64, 38.95], [6.17, 6.52, 38.53], [2.71, 6.52, 37.68], [4.75, 6.89, 37.34], [0.68, 6.15, 37.34], [5.74, 4.41, 36.02], [2.9, 5.15, 36.0], [4.07, 1.28, 35.68], [4.33, 4.76, 34.83], [0.63, 6.41, 34.47], [4.77, 6.64, 34.43], [2.91, 4.89, 33.14], [5.72, 4.64, 33.2], [6.12, 6.58, 32.81], [2.72, 6.56, 31.98], [4.79, 6.81, 31.54], [0.69, 6.45, 31.7], [2.11, 1.12, 53.21], [6.04, 1.45, 53.2], [0.86, 4.77, 52.64], [0.62, 1.28, 52.1], [3.9, 2.91, 51.57], [1.02, 3.14, 51.57], [6.12, 1.4, 50.41], [2.03, 1.17, 50.41], [2.47, 3.03, 49.95], [5.93, 3.02, 49.16], [1.04, 3.39, 48.78], [3.9, 2.66, 48.78], [2.05, 0.91, 47.48], [6.11, 1.65, 47.48], [0.86, 4.77, 47.14], [0.62, 1.28, 46.29], [3.86, 2.9, 45.88], [1.08, 3.16, 45.88], [6.15, 1.41, 44.68], [2.01, 1.16, 44.68], [2.47, 3.03, 44.26], [5.93, 3.03, 43.42], [1.05, 3.4, 43.07], [3.9, 2.66, 43.07], [2.05, 0.91, 41.75], [6.11, 1.65, 41.75], [0.86, 4.77, 41.41], [0.62, 1.28, 40.56], [3.86, 2.9, 40.14], [1.08, 3.16, 40.14], [6.15, 1.41, 38.95], [2.01, 1.16, 38.95], [2.47, 3.03, 38.53], [5.93, 3.03, 37.68], [1.05, 3.4, 37.34], [3.9, 2.66, 37.34], [2.04, 0.93, 36.07], [6.11, 1.66, 36.05], [0.86, 4.77, 35.66], [0.62, 1.28, 34.86], [3.86, 2.91, 34.46], [1.09, 3.15, 34.42], [6.1, 1.48, 33.27], [2.1, 1.08, 33.32], [2.49, 2.98, 32.81], [5.97, 3.06, 31.96], [1.11, 2.9, 31.61], [3.94, 2.69, 31.65]], "relaxed_positions_A": [[3.12, 6.96, 7.27], [1.13, 4.56, 7.86], [6.56, 6.93, 8.09], [2.85, 1.15, 8.41], [6.19, 2.27, 8.43], [3.4, 4.82, 8.35], [3.9, 2.44, 7.96], [7.05, 5.51, 8.81], [5.67, 4.49, 9.18], [1.4, 1.73, 9.06], [3.52, 0.09, 9.75], [1.08, 5.94, 10.26], [3.14, 4.28, 10.54], [5.64, 1.74, 10.73], [4.38, 0.66, 11.16], [0.65, 3.53, 11.42], [0.96, 1.13, 11.37], [5.22, 4.01, 11.53], [1.84, 4.68, 11.53], [5.47, 6.33, 12.01], [3.27, 1.52, 12.08], [1.59, 6.16, 12.67], [2.76, 4.13, 13.1], [0.61, 1.79, 13.72], [5.83, 3.98, 13.82], [2.43, 5.57, 14.23], [5.95, 6.31, 14.28], [2.92, 2.14, 14.33], [3.63, 6.71, 14.39], [6.43, 2.65, 14.69], [5.12, 1.58, 15.07], [1.1, 5.86, 15.21], [3.22, 4.28, 15.56], [0.33, 3.13, 16.15], [2.45, 1.55, 16.5], [5.34, 5.83, 16.65], [4.03, 4.76, 17.02], [6.84, 0.69, 17.32], [0.62, 5.27, 17.38], [4.51, 1.1, 17.44], [1.12, 1.83, 17.49], [4.64, 3.43, 17.9], [2.94, 5.62, 17.99], [0.78, 3.28, 18.61], [1.96, 1.25, 19.04], [7.2, 5.89, 19.66], [5.02, 1.1, 19.76], [1.62, 2.7, 20.16], [5.15, 3.43, 20.22], [2.6, 6.24, 20.27], [2.82, 3.84, 20.33], [6.11, 6.75, 20.63], [4.8, 5.68, 21.01], [0.29, 2.98, 21.15], [2.41, 1.4, 21.5], [6.44, 0.25, 22.09], [2.13, 5.65, 22.44], [4.54, 2.95, 22.59], [3.23, 1.88, 22.96], [6.51, 4.8, 23.26], [6.73, 2.39, 23.32], [4.18, 5.2, 23.38], [0.79, 5.94, 23.43], [3.83, 0.55, 23.84], [2.13, 2.74, 23.93], [6.89, 0.4, 24.55], [1.63, 5.35, 24.98], [6.32, 2.92, 25.51], [4.68, 5.2, 25.62], [1.4, 6.85, 26.11], [4.54, 0.58, 26.08], [1.78, 3.4, 26.27], [2.12, 1.0, 26.22], [5.26, 3.84, 26.44], [4.01, 2.81, 26.94], [6.59, 0.26, 27.17], [2.19, 5.58, 27.4], [6.24, 4.36, 27.79], [1.43, 2.9, 28.6], [4.1, 0.02, 28.33], [3.24, 6.0, 28.76], [5.86, 2.05, 29.73], [6.71, 6.71, 29.49], [3.42, 2.17, 29.46], [6.82, 3.35, 29.16], [3.7, 4.6, 29.48], [1.92, 0.05, 29.87], [6.61, 4.52, 30.33], [5.79, 4.62, 53.2], [2.81, 4.94, 53.2], [4.06, 1.29, 52.64], [4.3, 4.78, 52.1], [0.67, 6.41, 51.57], [4.71, 6.64, 51.56], [2.89, 4.89, 50.41], [5.72, 4.66, 50.41], [6.15, 6.52, 49.94], [2.7, 6.52, 49.16], [4.73, 6.88, 48.78], [0.67, 6.16, 48.78], [5.73, 4.4, 47.48], [2.88, 5.15, 47.48], [4.06, 1.29, 47.14], [4.31, 4.78, 46.29], [0.63, 6.39, 45.87], [4.77, 6.65, 45.87], [2.92, 4.91, 44.68], [5.7, 4.65, 44.68], [6.16, 6.52, 44.26], [2.7, 6.52, 43.41], [4.73, 6.89, 43.07], [0.66, 6.15, 43.07], [5.73, 4.4, 41.74], [2.88, 5.15, 41.74], [4.06, 1.29, 41.4], [4.31, 4.78, 40.56], [0.63, 6.39, 40.14], [4.77, 6.65, 40.14], [2.92, 4.91, 38.94], [5.7, 4.65, 38.94], [6.16, 6.52, 38.53], [2.7, 6.52, 37.68], [4.73, 6.89, 37.34], [0.66, 6.15, 37.34], [5.72, 4.42, 36.01], [2.88, 5.16, 35.99], [4.06, 1.29, 35.68], [4.31, 4.77, 34.82], [0.61, 6.41, 34.46], [4.75, 6.65, 34.42], [2.9, 4.9, 33.12], [5.71, 4.65, 33.19], [6.11, 6.58, 32.81], [2.71, 6.56, 31.97], [4.79, 6.82, 31.51], [0.68, 6.45, 31.69], [2.09, 1.13, 53.2], [6.03, 1.45, 53.2], [0.84, 4.78, 52.64], [0.6, 1.29, 52.1], [3.89, 2.92, 51.57], [1.01, 3.15, 51.56], [6.1, 1.4, 50.41], [2.02, 1.18, 50.41], [2.46, 3.03, 49.94], [5.92, 3.03, 49.16], [1.03, 3.4, 48.78], [3.89, 2.67, 48.78], [2.03, 0.92, 47.48], [6.1, 1.66, 47.48], [0.85, 4.78, 47.14], [0.61, 1.29, 46.29], [3.85, 2.91, 45.87], [1.07, 3.16, 45.87], [6.13, 1.42, 44.68], [2.0, 1.16, 44.68], [2.46, 3.03, 44.26], [5.91, 3.03, 43.41], [1.03, 3.4, 43.07], [3.88, 2.66, 43.07], [2.03, 0.92, 41.74], [6.1, 1.66, 41.74], [0.85, 4.78, 41.4], [0.61, 1.29, 40.56], [3.85, 2.91, 40.14], [1.07, 3.16, 40.14], [6.13, 1.42, 38.94], [2.0, 1.16, 38.94], [2.46, 3.03, 38.53], [5.91, 3.03, 37.68], [1.03, 3.4, 37.34], [3.88, 2.66, 37.34], [2.03, 0.93, 36.05], [6.1, 1.67, 36.03], [0.85, 4.78, 35.67], [0.61, 1.28, 34.85], [3.85, 2.91, 34.44], [1.07, 3.16, 34.4], [6.09, 1.48, 33.26], [2.08, 1.08, 33.3], [2.47, 2.99, 32.8], [5.96, 3.06, 31.98], [1.1, 2.9, 31.56], [3.93, 2.7, 31.64]], "largest_force_eV_per_A": 0.048}, "run_times": ["structure search with the learned potential PET-MAD and D3 (184 atoms): 397 s on 16 vCPUs (AMD EPYC).", "r²SCAN+rVV10 potentials and edges of a bulk crystal in our DFT code, 2 runs (12 to 22 atoms): 5 to 8 s each on 16 vCPUs (AMD EPYC).", "HSE06 band edges of a bulk crystal in our DFT code (22 atoms): 12 s on 60 vCPUs (AMD EPYC).", "HSE06 band edges of a bulk crystal in our DFT code (12 atoms): 11 s on 16 vCPUs (AMD EPYC).", "r²SCAN+rVV10 relaxation of a slab in our DFT code, 3 runs (88 to 184 atoms): 49 to 568 s each on 16 vCPUs (Intel Xeon).", "r²SCAN+rVV10 single point of a slab in our DFT code, 3 runs (88 to 184 atoms): 53 to 322 s each on 16 vCPUs (Intel Xeon)."]}